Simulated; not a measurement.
{"formula": "RbLuSiS4", "space_group": "Pnma", "property": "relaxed structure and formation energy", "method": {"name": "r²SCAN+rVV10", "program": "dft"}, "notes": ["A learned potential took the relaxation's first steps, and DFT finished it. No distortion of lower symmetry was looked for, except any that an order of spins or orbitals brings, so the crystal may be unstable against one.", "The hull is built from a list of measured and predicted phases of these elements, in the same method. Most of those were relaxed by a learned potential and then loosely by DFT, which in a few left the potential's cell as it was.", "A label such as S1 counts that element's sites, in the structure's order.", "The formation energy is relative to bcc Rb, hcp Lu (ferromagnetic in r²SCAN+rVV10, unlike the real metal; the moments lower that metal by about 25 meV per Lu atom), diamond Si and orthorhombic S₈.", "The gap in r²SCAN+rVV10 is typically 20 to 30% too narrow, by our tests."], "values": {"formation_energy_eV_per_atom": -1.606, "energy_above_hull_meV_per_atom": 12, "cohesive_energy_eV_per_atom": 4.83, "band_gap_eV": 3.02, "gap_is_direct": false, "least_direct_gap_eV": 3.13, "density_g_per_cm3": 4.02, "volume_Å3_per_atom": 24.59, "magnetic_order": "none", "dimensions_of_bonding": 3, "is_polar": false, "nearest_neighbours_Å": {"Si–S": 2.09, "Lu–S": 2.67, "Rb–S": 3.18}, "neighbours": {"Rb": "9 S (8 at 3.18 to 3.58 and 1 at 4.13 Å) and 1 Si at 3.84 Å [2 more S at 4.55 Å]", "Lu": "8 S (6 at 2.67 to 2.76 and 2 at 3.51 Å) and 2 Si at 3.27 and 3.28 Å [1 more S at 3.89 Å]", "Si": "4 S (1 at 2.09, 1 at 2.10 and 2 at 2.13 Å) [SiS₄ tetrahedron, angles 101 to 114°]", "S1": "1 Si at 2.10 Å, 3 Lu (1 at 2.67 and 2 at 3.51 Å) and 1 Rb at 3.18 Å", "S2": "1 Si at 2.09 Å, 1 Lu at 2.72 Å and 4 Rb (1 at 3.32, 2 at 3.47 and 1 at 4.13 Å)", "S3": "1 Si at 2.13 Å, 2 Lu at 2.76 Å and 2 Rb at 3.49 and 3.58 Å"}, "lowest_mixture_of_other_formulas": [{"formula": "Rb2Si2S5", "space_group": "C2/c", "share_of_atoms": 0.643, "formation_energy_eV_per_atom": -1.181, "structure_is_by_analogy": true}, {"formula": "Lu2S3", "space_group": "Fddd", "share_of_atoms": 0.357, "formation_energy_eV_per_atom": -2.335, "structure_is_by_analogy": true}], "energy_above_that_mixture_meV_per_atom": -13}, "structure": {"cell": {"a": 16.811, "b": 6.57, "c": 6.234}, "sites": [["Rb", "4c", 0.2196, 0.25, 0.0161], ["Lu", "4c", 0.4764, 0.25, 0.203], ["Si", "4c", 0.4166, 0.25, 0.7042], ["S", "4c", 0.0356, 0.25, 0.8997], ["S", "4c", 0.3403, 0.25, 0.4386], ["S", "8d", 0.1011, 0.4992, 0.4156]], "relaxed_in": "r²SCAN+rVV10", "before_relaxation": {"source": "a guess, made by putting other elements into another crystal's structure, and relaxing or resizing it with learned potentials", "space_group": "Pnma", "cell": {"a": 17.091, "b": 6.61, "c": 6.274}, "sites": [["Rb", "4c", 0.2199, 0.25, 0.0207], ["Lu", "4c", 0.4771, 0.25, 0.2039], ["Si", "4c", 0.4189, 0.25, 0.7038], ["S", "4c", 0.0356, 0.25, 0.9026], ["S", "4c", 0.3438, 0.25, 0.4389], ["S", "8d", 0.0987, 0.5012, 0.4153]]}}, "notes_on_the_results": {"notes": ["Through its 8 S, Lu shares edges with 4 Lu and 4 Si, and corners with 2 Lu. Through its 4 S, Si shares edges with 4 Lu. That count leaves out Rb.", "The crystal lies 12 meV per atom above another structure of this formula, one built by analogy with a form of RbBiSiS₄, in space group P2_1/c. That structure has a formation energy of −1.617 eV per atom and 24.6 Å³ per atom, and is listed with 28 atoms in its primitive cell. On its own mesh of k-points, that structure's gap is 3.4 eV in r²SCAN+rVV10.", "The relaxed crystal is itself among the listed phases, one built by analogy with a form of RbLaSiS₄.", "No moments survive from a start with parallel spins.", "The band gap is indirect, from Γ to the zone-boundary point k = (0.5, 0, 0.5). The least direct gap lies at a point near k = (0, 0, 0.47). Here k is in the reciprocal axes of the conventional cell."], "on_the_method": {"known_error": "On compounds with a large volume per atom in our tests, it missed measured formation enthalpies by 0.06 eV per atom and volumes by 1.7% on average. Its competing phases and elements may have used any of our builds. Put on one zero, their energies agreed within 0.13 meV per atom in nine of ten, but about one magnetic run in fifty ended in another state."}}, "run_times": {"relaxation_and_ground_state": ["The learned potential PET-MAD, first guess at the structure, which DFT may not use (28 atoms): 13 s on 4 vCPUs (AMD EPYC).", "r²SCAN+rVV10 single point, 2 runs (28 atoms): 14 s (18 k-points, spin-polarised) and 19 s (60 k-points) on 16 vCPUs (Intel Xeon).", "r²SCAN+rVV10 relaxation (28 atoms, 18 k-points, 6 steps): 30 s on 16 vCPUs (Intel Xeon).", "r²SCAN+rVV10 single point with band energies, 3 runs (28 atoms, 18 k-points): from 16 s (bands at 7 k-points) to 40 s (bands at 36 k-points) on 16 vCPUs (Intel Xeon), summing to 78 s.", "Together these used 38 vCPU-minutes."]}}